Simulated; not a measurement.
{"formula": "La3Sc2S7", "space_group": "C2/m", "property": "Bader charges", "method": {"name": "r²SCAN, with Bader's analysis of the density", "program": "our DFT code", "known_error": "In our tests on over 100 crystals, our DFT code's and VASP's mean charges of an element differed by 0.01 e in the median, and by about 0.3 e at most, in perchlorates, where our DFT code's match a calculation with all the electrons."}, "notes": ["Sites are numbered by element in the order of the structure's list, and are given only where an element's atoms differ by 0.05 e or more.", "A Bader charge is not an oxidation state: in a salt it's usually smaller, and in an alloy it also counts how the atoms share the space.", "Our own script averages the atoms' charges, and gives any maximum of the density on a bond between two like atoms of a non-metal or metalloid to those atoms.", "Electrons between the atoms, as in an electride, count as an atom's unless the density has a maximum there."], "caution": "The crystal's structure or ground state is in some doubt; see the notes after the results.", "structure": {"cell": {"a": 12.68, "b": 3.917, "c": 11.83, "beta": 106.41}, "sites": [["La", "2a", 0, 0, 0], ["La", "4i", 0.3088, 0, 0.2177], ["Sc", "4i", 0.112, 0, 0.4338], ["S", "2d", 0, 0.5, 0.5], ["S", "4i", 0.0231, 0, 0.768], ["S", "4i", 0.2686, 0, 0.6283], ["S", "4i", 0.332, 0, 0.9389]], "relaxed_in": "r²SCAN", "starting_structure": "a guess, made by putting other elements into another crystal's structure, and relaxing or resizing it with learned potentials"}, "values": {"mean_charges_e": {"La": 1.87, "Sc": 1.83, "S": -1.32}, "charges_of_unlike_sites_e": {"La1": 1.83, "La2": 1.89, "S1": -1.42, "S2": -1.28, "S3": -1.35, "S4": -1.29}, "mean_basin_volumes_Å3": {"La": 20.8, "Sc": 10.8, "S": 28.3}}, "ground_state": {"method": "r²SCAN", "program": "our DFT code", "energy_above_hull_meV_per_atom": 39, "magnetic_order": "none"}, "notes_on_the_results": {"notes": ["The remaining notes are on the crystal's structure and ground state.", "Another structure of this formula, one built by analogy with a form of Ho₃Sc₂S₇, in space group Cm, lies 22 meV per atom below the crystal."]}, "run_times": {"this_property": ["Our DFT code, r²SCAN single point with Bader charges (12 atoms, 400 k-points): 14 s on 16 vCPUs (AMD EPYC)."]}}